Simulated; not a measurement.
{"series": "Diffusion of Pd along the Σ3 (112)[1-10] symmetric tilt boundary of metals", "what_changes": "the host", "about": "These values are gathered from the members' own records, and the series may have further members that aren't given here. A pair of members is compared in the methods that have both. The methods disagree on it if two put it in opposite orders, each by more than any stated margin, and it's otherwise too close to tell if one is within that margin. Signs are counted likewise. A percentage is null where the mean size is within the margin. Agreement between methods doesn't show that they're right.", "quantities": [{"quantity": "activation energy in the easiest direction, in eV", "methods_and_checks": ["r²SCAN forms and saddles in the DFT code, from a learned potential's search, with the other methods as single points on those structures, scaled to their own lattices. They're at 0 K, with one defect in a small periodic cell. Each activation energy counts from the lowest state in its own cell, so a boundary that binds the mover can have a higher one than the crystal and still carry more. H, B, C, N and O were made to travel only as interstitials. This sort missed its lab check, of activation energies in metals. Differences between guests in one metal were off by 0.41 eV, or 148% of their measured size. Differences between metals' self-diffusion were off by 0.50 eV, or 54% of their measured size. Most guests' measurements are of the triple product, which includes segregation, and were compared with the route's top over the guest in the perfect crystal. The median of three of our higher-energy boundaries stood for a polycrystal. Each was taken in its easiest direction, though a real polycrystal needs the harder ones too."], "members": [{"member": "Cu (fcc)", "note": "For Pd as an interstitial, or on a site beside an interstitial Cu atom, at the boundary: in its lowest form the two sides have sheared by 0.6 Å, which one defect couldn't do to a wide boundary, so its energy depends on the cell's coverage.", "r²SCAN": 1.35, "PBEsol": 1.45, "RPBE": 1.15}, {"member": "Mo (bcc)", "r²SCAN": 3.92, "PBEsol": 3.8, "RPBE": 3.5}], "agreement": {"margin": 0.05, "all methods": {"on_each_member's_sign": {"agree": 2, "disagree": 0}, "on_each_pair's_order": {"agree": 1, "disagree": 0}}, "PBEsol against r²SCAN": {"on_each_member's_sign": {"agree": 2, "disagree": 0}, "on_each_pair's_order": {"agree": 1, "disagree": 0}, "mean_difference": -0.01, "mean_absolute_difference_as_percent_of_the_mean_size": 4.2, "mean_absolute_difference_in_changes_between_members_as_percent_of_their_mean_size": 8.6}, "RPBE against r²SCAN": {"on_each_member's_sign": {"agree": 2, "disagree": 0}, "on_each_pair's_order": {"agree": 1, "disagree": 0}, "mean_difference": -0.31, "mean_absolute_difference_as_percent_of_the_mean_size": 11.8, "mean_absolute_difference_in_changes_between_members_as_percent_of_their_mean_size": 8.6}}}, {"quantity": "segregation energy of the lowest state, in eV (negative where it's bound)", "methods_and_checks": ["r²SCAN forms and saddles in the DFT code, from a learned potential's search, with the other methods as single points on those structures, scaled to their own lattices. They're at 0 K, with one defect in a small periodic cell. Each activation energy counts from the lowest state in its own cell, so a boundary that binds the mover can have a higher one than the crystal and still carry more. H, B, C, N and O were made to travel only as interstitials. This sort missed its lab check, of activation energies in metals. Differences between guests in one metal were off by 0.41 eV, or 148% of their measured size. Differences between metals' self-diffusion were off by 0.50 eV, or 54% of their measured size. Most guests' measurements are of the triple product, which includes segregation, and were compared with the route's top over the guest in the perfect crystal. The median of three of our higher-energy boundaries stood for a polycrystal. Each was taken in its easiest direction, though a real polycrystal needs the harder ones too."], "members": [{"member": "Cu (fcc)", "note": "For Pd as an interstitial, or on a site beside an interstitial Cu atom, at the boundary: in its lowest form the two sides have sheared by 0.6 Å, which one defect couldn't do to a wide boundary, so its energy depends on the cell's coverage.", "r²SCAN": -0.14, "PBEsol": -0.14, "RPBE": -0.1}, {"member": "Mo (bcc)", "r²SCAN": -0.52, "PBEsol": -0.5, "RPBE": -0.48}], "agreement": {"margin": 0.05, "all methods": {"on_each_member's_sign": {"agree": 2, "disagree": 0}, "on_each_pair's_order": {"agree": 1, "disagree": 0}}, "PBEsol against r²SCAN": {"on_each_member's_sign": {"agree": 2, "disagree": 0}, "on_each_pair's_order": {"agree": 1, "disagree": 0}, "mean_difference": 0.01, "mean_absolute_difference_as_percent_of_the_mean_size": 3.0, "mean_absolute_difference_in_changes_between_members_as_percent_of_their_mean_size": 5.3}, "RPBE against r²SCAN": {"on_each_member's_sign": {"agree": 2, "disagree": 0}, "on_each_pair's_order": {"agree": 1, "disagree": 0}, "mean_difference": 0.04, "mean_absolute_difference_as_percent_of_the_mean_size": 12.1, "mean_absolute_difference_in_changes_between_members_as_percent_of_their_mean_size": 0.0}}}, {"quantity": "activation energy in the easiest direction less the perfect crystal's, in eV", "methods_and_checks": ["r²SCAN forms and saddles in the DFT code, from a learned potential's search, with the other methods as single points on those structures, scaled to their own lattices. They're at 0 K, with one defect in a small periodic cell. Each activation energy counts from the lowest state in its own cell, so a boundary that binds the mover can have a higher one than the crystal and still carry more. H, B, C, N and O were made to travel only as interstitials. This sort missed its lab check, of activation energies in metals. Differences between guests in one metal were off by 0.41 eV, or 148% of their measured size. Differences between metals' self-diffusion were off by 0.50 eV, or 54% of their measured size. Most guests' measurements are of the triple product, which includes segregation, and were compared with the route's top over the guest in the perfect crystal. The median of three of our higher-energy boundaries stood for a polycrystal. Each was taken in its easiest direction, though a real polycrystal needs the harder ones too."], "members": [{"member": "Cu (fcc)", "note": "For Pd as an interstitial, or on a site beside an interstitial Cu atom, at the boundary: in its lowest form the two sides have sheared by 0.6 Å, which one defect couldn't do to a wide boundary, so its energy depends on the cell's coverage.", "r²SCAN": -0.72, "PBEsol": -0.75, "RPBE": -0.68}, {"member": "Mo (bcc)", "r²SCAN": -0.01, "PBEsol": 0.06, "RPBE": 0.03}], "agreement": {"margin": 0.05, "all methods": {"on_each_member's_sign": {"agree": 1, "disagree": 0, "too_close_to_tell": 1}, "on_each_pair's_order": {"agree": 1, "disagree": 0}}, "PBEsol against r²SCAN": {"on_each_member's_sign": {"agree": 1, "disagree": 0, "too_close_to_tell": 1}, "on_each_pair's_order": {"agree": 1, "disagree": 0}, "mean_difference": 0.02, "mean_absolute_difference_as_percent_of_the_mean_size": 13.7, "mean_absolute_difference_in_changes_between_members_as_percent_of_their_mean_size": 14.1}, "RPBE against r²SCAN": {"on_each_member's_sign": {"agree": 1, "disagree": 0, "too_close_to_tell": 1}, "on_each_pair's_order": {"agree": 1, "disagree": 0}, "mean_difference": 0.04, "mean_absolute_difference_as_percent_of_the_mean_size": 11.0, "mean_absolute_difference_in_changes_between_members_as_percent_of_their_mean_size": 0.0}}}, {"quantity": "activation energy of that mover's dilute flux in the easiest direction less the perfect crystal's, in eV (with the segregation energy counted)", "methods_and_checks": ["r²SCAN forms and saddles in the DFT code, from a learned potential's search, with the other methods as single points on those structures, scaled to their own lattices. They're at 0 K, with one defect in a small periodic cell. Each activation energy counts from the lowest state in its own cell, so a boundary that binds the mover can have a higher one than the crystal and still carry more. H, B, C, N and O were made to travel only as interstitials. This sort missed its lab check, of activation energies in metals. Differences between guests in one metal were off by 0.41 eV, or 148% of their measured size. Differences between metals' self-diffusion were off by 0.50 eV, or 54% of their measured size. Most guests' measurements are of the triple product, which includes segregation, and were compared with the route's top over the guest in the perfect crystal. The median of three of our higher-energy boundaries stood for a polycrystal. Each was taken in its easiest direction, though a real polycrystal needs the harder ones too."], "members": [{"member": "Cu (fcc)", "note": "For Pd as an interstitial, or on a site beside an interstitial Cu atom, at the boundary: in its lowest form the two sides have sheared by 0.6 Å, which one defect couldn't do to a wide boundary, so its energy depends on the cell's coverage.", "r²SCAN": -0.86, "PBEsol": -0.89, "RPBE": -0.78}, {"member": "Mo (bcc)", "r²SCAN": -0.53, "PBEsol": -0.44, "RPBE": -0.45}], "agreement": {"margin": 0.05, "all methods": {"on_each_member's_sign": {"agree": 2, "disagree": 0}, "on_each_pair's_order": {"agree": 1, "disagree": 0}}, "PBEsol against r²SCAN": {"on_each_member's_sign": {"agree": 2, "disagree": 0}, "on_each_pair's_order": {"agree": 1, "disagree": 0}, "mean_difference": 0.03, "mean_absolute_difference_as_percent_of_the_mean_size": 8.6, "mean_absolute_difference_in_changes_between_members_as_percent_of_their_mean_size": 36.4}, "RPBE against r²SCAN": {"on_each_member's_sign": {"agree": 2, "disagree": 0}, "on_each_pair's_order": {"agree": 1, "disagree": 0}, "mean_difference": 0.08, "mean_absolute_difference_as_percent_of_the_mean_size": 11.5, "mean_absolute_difference_in_changes_between_members_as_percent_of_their_mean_size": 0.0}}}]}